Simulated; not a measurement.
{"formula": "BiCm3Sn4O14", "space_group": "R-3m", "property": "Bader charges", "method": {"name": "r²SCAN, with Bader's analysis of the density", "program": "our DFT code", "known_error": "In our tests on over 100 crystals, our DFT code's and VASP's mean charges of an element differed by 0.01 e in the median, and by about 0.3 e at most, in perchlorates, where our DFT code's match a calculation with all the electrons."}, "notes": ["A Bader charge is not an oxidation state: in a salt it's usually smaller, and in an alloy it also counts how the atoms share the space.", "Our own script averages the atoms' charges, and gives any maximum of the density on a bond between two like atoms of a non-metal or metalloid to those atoms.", "The values leave out spin–orbit coupling.", "The remaining notes are on the crystal's structure and ground state.", "Nearly all the compounds of Cm from which the hull is built are copies of like elements' compounds, so a missing competing phase is likelier than usual.", "With spin–orbit coupling a gap in r²SCAN is usually too narrow, so it needn't be nearer the real one than the gap without.", "r²SCAN can choose the wrong magnetic order, or give one to a crystal that really has none."], "caution": "The crystal's structure or ground state is in some doubt; see the notes after the results.", "values": {"mean_charges_e": {"Bi": 1.99, "Cm": 2.16, "Sn": 2.57, "O": -1.34}, "mean_basin_volumes_Å3": {"Bi": 17.4, "Cm": 17.0, "Sn": 10.1, "O": 13.5}}, "structure": {"cell": {"a": 7.501, "c": 18.291}, "sites": [["Bi", "3a", 0, 0, 0], ["Cm", "9d", 0.5, 0, 0.5], ["Sn", "3b", 0, 0, 0.5], ["Sn", "9e", 0.5, 0, 0], ["O", "6c", 0, 0, 0.1255], ["O", "18h", 0.1374, 0.8626, 0.6948], ["O", "18h", 0.1386, 0.8614, 0.4444]], "relaxed_in": "r²SCAN", "starting_structure": "a guess, made by putting other elements into another crystal's structure, with its cell estimated from like compounds, by learned potentials and a fit to DFT's volumes"}, "ground_state": {"method": "r²SCAN", "program": "our DFT code", "energy_above_hull_meV_per_atom": 3, "magnetic_order": "ferrimagnetic", "kind_of_order_is_decided_in_this_method": false}, "notes_on_the_results": {"notes": ["The remaining notes are on the crystal's structure and ground state.", "The magnetic order is undecided, since the lowest states are too close to rank with confidence.", "The gap depends on the order: in r²SCAN and on the same k-points, another state, with opposed spins and no net moment, has a gap that is 0.16 eV wider.", "Without spin–orbit coupling, a wide gap in r²SCAN of an oxide of Bi is typically within about 10% of the measured edge of absorption."]}, "run_times": {"this_property": ["Our DFT code, r²SCAN single point with Bader charges (22 atoms, 128 k-points, spin-polarised): 57 s on 16 vCPUs (Intel Xeon)."]}}